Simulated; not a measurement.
{"material": "P6₃/mmc Zn(0001) on Pnma BaBr₂(001)", "family": "metals on semiconductors and insulators", "design": {"substrate": "BaBr2", "film": "Zn", "fit": 1}, "method": "One abrupt interface between two stoichiometric slabs in vacuum, at 0 K, with the film strained to the substrate. Indices are on the axes of each space group's standard setting. Each crystal was relaxed beforehand in r²SCAN+rVV10 in VASP. The learned potential PET-MAD ranked its faces and endings, and with D3 chose the arrangement, and but for magnetic metals and some other magnets set the film's thinning and inner displacements and each slab's far face, which DFT holds as they are. r²SCAN+rVV10 in our DFT code (PAW, 480 eV, dipole correction) relaxed up to 6 Å on each side of the interface, and the same atoms of each slab alone, for up to three pairs of endings. The values are those of the pair with the highest work of separation less the cost of its two cuts, which is the potential's less what the bare slabs gain in DFT. Band edges are those of the unstrained bulk crystals in HSE06, plus any spin–orbit shift from r²SCAN in VASP, lined up by the atoms' potentials in each slab's middle, and followed to the interface along any field there.", "check_against_measurements": {"summary": "The barriers were compared with published measurements on 249 pairs, whatever face was measured and with a pair's two barriers related by its measured gap, and were 0.45 eV off for electrons and 0.53 for holes (root mean square), with the largest misses on wide gaps. Their differences between two substrates under one metal beat predicting none, though for electrons only narrowly without the gaps of over 5 eV, but those between two metals on one substrate didn't: they were 0.44 eV off against 0.38, though 70% of those measured at 0.2 eV or more had the right sign. The works were compared with those of 62 pairs, mostly from liquid drops on ceramics or glass and then raised by 28% (the median by which the solid metals' calculated surface energies exceed their liquids' measured surface tensions), and were 0.76 J/m² too high on average, most of all on nitrides, SiC and diamond, and their differences were worse than predicting none (1.04 against 0.54 J/m²). The dipole is unchecked. Where two metals' barriers were calculated to differ by 0.65 eV or more, the measured difference was typically a third of that, so a ranking of metals is the calculation's, and may not hold in real contacts. The 25 electron barriers that were calculated at 0.6 eV or less, with 1.5 eV or more for holes, were 0.5 eV too low on average. About a fifth of the library was added after this comparison: most of its magnets, ordered alloys and semimetals, every crystal of over 24 atoms, and those with Pr, Nd or a noble gas. Eleven electron barriers with those metals, seven of them Cr's, were then 0.77 eV off, or 0.43 without Cr on BN, which was 2.2 eV too low. Three more were stopped unfinished.", "properties": {"electron barrier": {"bar": "missed, with an error in a change of substrate of 0.63 eV, against a bar of 0.40 and 1.31 for predicting no change", "least_change_taken_as_resolved": "0.65 eV"}, "hole barrier": {"bar": "missed, with an error in a change of substrate of 0.80 eV, against a bar of 0.40 and 1.71 for predicting no change", "least_change_taken_as_resolved": "0.8 eV"}}, "failed": {"a barrier's change between two metals on one substrate": "an error of 0.44 eV, against a bar of 0.40 and 0.38 for predicting no change", "work of separation": "an error in a change of 1.04 J/m², against a bar of 0.45 and 0.54 for predicting no change"}}, "warnings": ["Nothing tests how far the two crystals would react in time, or whether this interface could be grown. Other faces, endings or oxygen contents can give very different values."], "caution": "Some of these results are doubtful; see the notes after them.", "substrate": {"formula": "BaBr2", "space_group": "Pnma", "lattice_lengths_A": [8.241, 4.939, 9.924], "face": "(001)", "cells_in_the_ending": 1, "outer_planes_before_relaxing": "Br, Ba at 0.5 Å, Br at 1.0 Å, Br at 2.4 Å", "on_the_relaxed_bare_face": "each element's outermost atom lies at a depth of 0.0 Å for Br and 0.8 Å for Ba", "hse06_gap_eV": 5.19, "r2scan_rvv10_gap_without_spin_orbit_coupling_eV": 4.68, "spin_orbit_coupling_included": true, "bare_ionisation_energy_eV": 6.63, "bare_electron_affinity_eV": 1.44}, "film": {"formula": "Zn", "space_group": "P6_3/mmc", "lattice_lengths_A": [2.628, 2.628, 4.727], "face": "(0001)", "cells_in_the_ending": 1, "outer_planes_before_relaxing": "Zn, Zn at 2.4 Å", "note": "The lattice lengths are the unstrained crystal's, and the bare levels the strained film's.", "bare_work_function_eV": 4.4}, "fit": "13 cells of Zn(0001) on 2 of BaBr₂(001), with [2-750] along [1-10], in 81.4 Å² and 113 atoms; the film is strained by +4.3% and +0.4% in the plane and −5.2% along its normal", "values": {"electron_barrier_eV": 2.49, "hole_barrier_eV": 2.7, "work_of_separation_J_per_m2": 0.36, "shortest_distance_across_A": 2.87, "interface_dipole_eV": 0.47}, "standard_errors": {}, "definitions": {"electron_barrier_eV": "The substrate's conduction edge less the Fermi level.", "hole_barrier_eV": "The Fermi level less the substrate's valence edge.", "work_of_separation_J_per_m2": "The energy to part the interface into two relaxed slabs, with the film still strained.", "shortest_distance_across_A": "The shortest distance between an atom of the substrate and one of the film.", "interface_dipole_eV": "How far joining raises the film's levels against the substrate's, from where a common vacuum level puts them."}, "search": ["the learned potential PET-MAD, with D3's dispersion, relaxed 32 placings, and has a work of separation of 0.44 J/m² for this one", "BaBr₂ ends, before relaxing and in one cell of its face, in Br, Ba at 0.5 Å, Br at 1.0 Å, Br at 2.4 Å", "Zn ends, before relaxing and in one cell of its face, in Zn, Zn at 2.4 Å"], "other_endings": [], "bonding": "shortest distance across 2.87 Å (Zn–Br, the film's atom first); contacts within 1.17 times their covalent radii and 0.7 Å of both atoms' shortest: Zn–Ba 4.9 per nm² at 3.65–3.74 Å", "structure": {"cell_A": [[4.939, 8.241, 0.0], [-4.939, 8.241, 0.0], [0.0, 0.0, 43.2]], "symbols": "Br Ba Br Br Ba Br Br Ba Br Br Ba Br Br Ba Br Br Ba Br Br Ba Br Br Ba Br Br Ba Br Br Ba Br Br Ba Br Br Ba Br Br Ba Br Br Ba Br Br Ba Br Br Ba Br Zn Zn Zn Zn Zn Zn Zn Zn Zn Zn Zn Zn Zn Zn Zn Zn Zn Zn Zn Zn Zn Zn Zn Zn Zn Zn Zn Zn Zn Zn Zn Zn Zn Zn Zn Zn Zn Zn Zn Zn Zn Zn Zn Zn Zn Zn Zn Zn Zn Zn Zn Zn Zn Zn Zn Zn Zn Zn Zn Zn Zn Zn Zn Zn Zn", "substrate_atoms": 48, "positions_from_the_learned_potential_A": [[-1.24, 8.11, 6.61], [1.23, 6.22, 7.36], [1.23, 2.95, 7.38], [-1.24, 13.45, 9.06], [-1.25, 10.24, 9.34], [1.23, 8.0, 10.04], [1.23, 3.89, 11.59], [-1.23, 14.41, 12.1], [-1.23, 9.43, 12.59], [1.23, 7.06, 13.97], [1.23, 2.07, 14.46], [-1.23, 12.59, 14.97], [-1.23, 8.47, 16.55], [1.23, 6.19, 17.06], [1.23, 2.94, 17.55], [-1.23, 13.55, 18.93], [-1.23, 10.29, 19.42], [1.23, 8.01, 19.94], [1.22, 3.87, 21.47], [3.67, 6.17, 22.05], [-1.27, 9.33, 22.49], [1.23, 7.05, 24.15], [1.23, 2.1, 24.27], [-1.24, 12.38, 24.61], [3.7, 8.11, 6.61], [-3.71, 6.22, 7.36], [1.23, 11.19, 7.38], [-1.24, 5.21, 9.06], [3.69, 10.24, 9.34], [-3.71, 8.0, 10.04], [1.23, 12.13, 11.59], [-1.23, 6.17, 12.1], [3.7, 9.43, 12.59], [-3.7, 7.06, 13.97], [1.23, 10.31, 14.46], [-1.23, 4.35, 14.97], [3.7, 8.47, 16.55], [-3.7, 6.19, 17.06], [1.23, 11.18, 17.55], [-1.23, 5.31, 18.93], [3.7, 10.29, 19.42], [-3.7, 8.01, 19.94], [1.22, 12.12, 21.47], [-1.24, 6.17, 22.05], [3.71, 9.34, 22.5], [-3.72, 7.05, 24.22], [1.22, 10.3, 24.23], [-1.27, 4.15, 24.61], [2.43, 10.71, 36.59], [-0.97, 2.05, 34.29], [2.44, 10.72, 32.07], [-0.97, 2.04, 29.87], [2.43, 10.72, 27.65], [4.33, 8.81, 36.59], [-4.01, 8.39, 34.29], [4.34, 8.81, 32.07], [-4.01, 8.36, 29.81], [4.32, 8.82, 27.53], [-3.65, 6.91, 36.59], [-2.11, 6.49, 34.29], [-3.64, 6.91, 32.07], [-2.12, 6.48, 29.83], [-3.67, 6.93, 27.04], [1.67, 8.18, 36.59], [3.21, 7.75, 34.29], [1.68, 8.18, 32.07], [3.23, 7.75, 29.84], [1.67, 8.18, 27.51], [3.57, 6.28, 36.59], [0.17, 14.09, 34.29], [3.58, 6.28, 32.07], [0.19, 14.1, 29.85], [3.59, 6.29, 27.53], [0.53, 12.62, 36.59], [2.07, 12.19, 34.29], [0.54, 12.62, 32.07], [2.08, 12.22, 29.86], [0.57, 12.65, 27.57], [0.91, 5.64, 36.59], [2.45, 5.22, 34.29], [0.92, 5.64, 32.07], [2.46, 5.23, 29.85], [0.91, 5.65, 27.5], [-2.13, 11.98, 36.59], [-0.59, 11.56, 34.29], [-2.12, 11.98, 32.07], [-0.6, 11.57, 29.82], [-2.15, 11.99, 27.5], [-0.23, 10.08, 36.59], [1.31, 9.65, 34.29], [-0.22, 10.08, 32.07], [1.31, 9.65, 29.88], [-0.23, 10.08, 27.63], [0.15, 3.11, 36.59], [-3.25, 10.92, 34.29], [0.16, 3.11, 32.07], [-3.25, 10.92, 29.9], [0.17, 3.11, 27.65], [-2.89, 9.45, 36.59], [-1.35, 9.02, 34.29], [-2.88, 9.45, 32.07], [-1.36, 9.0, 29.86], [-2.88, 9.43, 27.63], [-0.99, 7.54, 36.59], [0.55, 7.12, 34.29], [-0.98, 7.55, 32.07], [0.56, 7.11, 29.83], [-1.01, 7.54, 27.49], [-1.75, 5.01, 36.59], [-0.21, 4.58, 34.29], [-1.74, 5.01, 32.07], [-0.21, 4.6, 29.83], [-1.77, 5.05, 27.39]], "relaxed_positions_A": [[-1.24, 8.11, 6.61], [1.23, 6.22, 7.36], [1.23, 2.95, 7.38], [-1.24, 13.45, 9.06], [-1.25, 10.24, 9.34], [1.23, 8.0, 10.04], [1.23, 3.89, 11.59], [-1.23, 14.41, 12.1], [-1.23, 9.43, 12.59], [1.23, 7.06, 13.97], [1.23, 2.07, 14.46], [-1.23, 12.59, 14.97], [-1.23, 8.47, 16.55], [1.23, 6.19, 17.06], [1.23, 2.94, 17.55], [-1.23, 13.55, 18.93], [-1.23, 10.29, 19.42], [1.23, 8.01, 19.94], [1.21, 3.87, 21.42], [3.67, 6.16, 22.06], [-1.29, 9.33, 22.48], [1.21, 7.02, 24.07], [1.2, 2.11, 24.23], [-1.26, 12.37, 24.58], [3.7, 8.11, 6.61], [-3.71, 6.22, 7.36], [1.23, 11.19, 7.38], [-1.24, 5.21, 9.06], [3.69, 10.24, 9.34], [-3.71, 8.0, 10.04], [1.23, 12.13, 11.59], [-1.23, 6.17, 12.1], [3.7, 9.43, 12.59], [-3.7, 7.06, 13.97], [1.23, 10.31, 14.46], [-1.23, 4.35, 14.97], [3.7, 8.47, 16.55], [-3.7, 6.19, 17.06], [1.23, 11.18, 17.55], [-1.23, 5.31, 18.93], [3.7, 10.29, 19.42], [-3.7, 8.01, 19.94], [1.21, 12.11, 21.43], [-1.25, 6.17, 22.04], [3.7, 9.33, 22.48], [-3.73, 7.04, 24.19], [1.2, 10.28, 24.2], [-1.31, 4.16, 24.57], [2.45, 10.72, 36.68], [-0.96, 2.05, 34.38], [2.45, 10.72, 32.16], [-0.94, 2.05, 29.93], [2.44, 10.71, 27.67], [4.35, 8.81, 36.68], [-4.0, 8.39, 34.38], [4.35, 8.82, 32.16], [-3.99, 8.37, 29.88], [4.34, 8.81, 27.56], [-3.63, 6.91, 36.68], [-2.1, 6.49, 34.38], [-3.63, 6.91, 32.16], [-2.1, 6.49, 29.89], [-3.66, 6.92, 27.06], [1.69, 8.18, 36.68], [3.22, 7.76, 34.38], [1.69, 8.18, 32.16], [3.24, 7.75, 29.9], [1.67, 8.17, 27.58], [3.59, 6.28, 36.68], [0.18, 14.09, 34.38], [3.59, 6.28, 32.16], [0.21, 14.11, 29.91], [3.6, 6.29, 27.57], [0.55, 12.62, 36.68], [2.08, 12.19, 34.38], [0.55, 12.62, 32.16], [2.09, 12.22, 29.9], [0.57, 12.64, 27.59], [0.93, 5.64, 36.68], [2.46, 5.22, 34.38], [0.93, 5.65, 32.16], [2.47, 5.23, 29.9], [0.92, 5.65, 27.55], [-2.11, 11.98, 36.68], [-0.58, 11.56, 34.38], [-2.11, 11.99, 32.16], [-0.57, 11.57, 29.89], [-2.12, 11.99, 27.51], [-0.21, 10.08, 36.68], [1.32, 9.66, 34.38], [-0.21, 10.08, 32.16], [1.33, 9.65, 29.94], [-0.22, 10.08, 27.65], [0.17, 3.11, 36.68], [-3.24, 10.92, 34.38], [0.17, 3.11, 32.16], [-3.23, 10.93, 29.94], [0.18, 3.11, 27.66], [-2.87, 9.45, 36.68], [-1.34, 9.02, 34.38], [-2.87, 9.45, 32.16], [-1.33, 9.0, 29.91], [-2.88, 9.42, 27.65], [-0.97, 7.55, 36.68], [0.56, 7.12, 34.38], [-0.97, 7.55, 32.16], [0.56, 7.12, 29.91], [-0.99, 7.53, 27.52], [-1.73, 5.01, 36.68], [-0.2, 4.59, 34.38], [-1.73, 5.01, 32.16], [-0.2, 4.61, 29.9], [-1.75, 5.02, 27.38]], "largest_force_eV_per_A": 0.011}, "notes_on_the_results": {"known_limit": "Against measurements of liquid metals on crystals with a gap, this method's works of separation did worse than predicting no change. They are those of ideal, clean faces, and can be many times the measured ones, above all on diamond, SiC and nitrides. "}, "run_times": ["structure search with the learned potential PET-MAD and D3 (113 atoms): 106 s on 16 vCPUs (AMD EPYC).", "r²SCAN+rVV10 potentials and edges of a bulk crystal in our DFT code (12 atoms): 6 s on 16 vCPUs (AMD EPYC).", "HSE06 band edges of a bulk crystal in our DFT code (12 atoms): 11 s on 16 vCPUs (Intel Xeon).", "r²SCAN+rVV10 relaxation of a slab in our DFT code, 3 runs (48 to 113 atoms): 15 to 148 s each on 16 vCPUs (AMD EPYC).", "r²SCAN+rVV10 single point of a slab in our DFT code, 3 runs (48 to 113 atoms): 46 to 257 s each on 16 vCPUs (AMD EPYC)."]}